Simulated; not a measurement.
{"series": "Diffusion of B in place of Si, with one Si vacancy, along interfaces of CoSi2 (fluorite)", "what_changes": "the liner or cap", "about": "These values are gathered from the members' own records, and the series may have further members that aren't given here. A pair of members is compared in the methods that have both. The methods disagree on it if two put it in opposite orders, each by more than any stated margin, and it's otherwise too close to tell if one is within that margin. Signs are counted likewise. A percentage is null where the mean size is within the margin. Agreement between methods doesn't show that they're right.", "quantities": [{"quantity": "migration barrier in the easiest direction, in eV", "methods_and_checks": ["r²SCAN forms and saddles in the DFT code, from a learned potential's search, with the other methods as single points on those structures, scaled to their own lattices. They're at 0 K, with one defect in a small periodic cell. Each migration barrier counts from the lowest state in its own cell, so an interface that binds the mover can have a higher one than the crystal and still carry more. A migration barrier leaves out the cost of forming the defect. Antisites weren't sought beside a guest, while one of the host's own defects stands for any small group that was found with that atom less or more. Guests weren't tried inside the liner or cap. This sort missed its lab check, of activation energies along wires' interfaces. Differences between liners or caps were off by 0.39 eV, or 128% of their measured size. Real liners and caps are often amorphous, and ours are crystals. "], "members": [{"member": "coincidence interface of Si-terminated CoSi2(111) with Si-terminated 3C-SiC(111)", "r²SCAN": 2.22, "PBEsol": 2.11, "RPBE": 1.97}, {"member": "coincidence interface of Si-terminated CoSi2(111) with Ta-terminated WC-type TaN(0001)", "note": "For B in place of Si, with one Si vacancy, at the interface: at its highest point in either direction the two sides have sheared by 0.4 Å, which one defect couldn't do to a wide interface, so that barrier may depend on the cell's width.", "r²SCAN": 2.65, "PBEsol": 2.51, "RPBE": 2.17}, {"member": "coincidence interface of Si-terminated CoSi2(111) with β-Si3N4(0001)", "note": "This cell is only 7.5 Å wide, so its energies depend on the coverage. ", "r²SCAN": 2.3, "PBEsol": 2.31, "RPBE": 2.07}], "agreement": {"margin": 0.05, "all methods": {"on_each_member's_sign": {"agree": 3, "disagree": 0}, "on_each_pair's_order": {"agree": 3, "disagree": 0}}, "PBEsol against r²SCAN": {"on_each_member's_sign": {"agree": 3, "disagree": 0}, "on_each_pair's_order": {"agree": 3, "disagree": 0}, "mean_difference": -0.08, "mean_absolute_difference_as_percent_of_the_mean_size": 3.6, "mean_absolute_difference_in_changes_between_members_as_percent_of_their_mean_size": 34.9}, "RPBE against r²SCAN": {"on_each_member's_sign": {"agree": 3, "disagree": 0}, "on_each_pair's_order": {"agree": 3, "disagree": 0}, "mean_difference": -0.32, "mean_absolute_difference_as_percent_of_the_mean_size": 13.4, "mean_absolute_difference_in_changes_between_members_as_percent_of_their_mean_size": 58.1}}}, {"quantity": "segregation energy of the lowest state, in eV (negative where it's bound)", "methods_and_checks": [{"for": ["coincidence interface of Si-terminated CoSi2(111) with Si-terminated 3C-SiC(111)", "coincidence interface of Si-terminated CoSi2(111) with Ta-terminated WC-type TaN(0001)"], "about": "r²SCAN forms and saddles in the DFT code, from a learned potential's search, with the other methods as single points on those structures, scaled to their own lattices. They're at 0 K, with one defect in a small periodic cell. Each migration barrier counts from the lowest state in its own cell, so an interface that binds the mover can have a higher one than the crystal and still carry more. A migration barrier leaves out the cost of forming the defect. Antisites weren't sought beside a guest, while one of the host's own defects stands for any small group that was found with that atom less or more. Guests weren't tried inside the liner or cap. This sort missed its lab check, of activation energies along wires' interfaces. Differences between liners or caps were off by 0.39 eV, or 128% of their measured size. Real liners and caps are often amorphous, and ours are crystals. The perfect crystal's energy, from which a segregation energy counts, is corrected to a cell of 324 sites, by r²SCAN's change there, in every method. "}, {"for": ["coincidence interface of Si-terminated CoSi2(111) with β-Si3N4(0001)"], "about": "r²SCAN forms and saddles in the DFT code, from a learned potential's search, with the other methods as single points on those structures, scaled to their own lattices. They're at 0 K, with one defect in a small periodic cell. Each migration barrier counts from the lowest state in its own cell, so an interface that binds the mover can have a higher one than the crystal and still carry more. A migration barrier leaves out the cost of forming the defect. Antisites weren't sought beside a guest, while one of the host's own defects stands for any small group that was found with that atom less or more. Guests weren't tried inside the liner or cap. This sort missed its lab check, of activation energies along wires' interfaces. Differences between liners or caps were off by 0.39 eV, or 128% of their measured size. Real liners and caps are often amorphous, and ours are crystals. "}], "members": [{"member": "coincidence interface of Si-terminated CoSi2(111) with Si-terminated 3C-SiC(111)", "r²SCAN": -1.47, "PBEsol": -1.42, "RPBE": -1.25}, {"member": "coincidence interface of Si-terminated CoSi2(111) with Ta-terminated WC-type TaN(0001)", "note": "For B in place of Si, with one Si vacancy, at the interface: at its highest point in either direction the two sides have sheared by 0.4 Å, which one defect couldn't do to a wide interface, so that barrier may depend on the cell's width.", "r²SCAN": -2.7, "PBEsol": -2.71, "RPBE": -2.25}, {"member": "coincidence interface of Si-terminated CoSi2(111) with β-Si3N4(0001)", "note": "This cell is only 7.5 Å wide, so its energies depend on the coverage. ", "r²SCAN": -1.36, "PBEsol": -1.35, "RPBE": -1.09}], "agreement": {"margin": 0.05, "all methods": {"on_each_member's_sign": {"agree": 3, "disagree": 0}, "on_each_pair's_order": {"agree": 3, "disagree": 0}}, "PBEsol against r²SCAN": {"on_each_member's_sign": {"agree": 3, "disagree": 0}, "on_each_pair's_order": {"agree": 3, "disagree": 0}, "mean_difference": 0.0167, "mean_absolute_difference_as_percent_of_the_mean_size": 1.3, "mean_absolute_difference_in_changes_between_members_as_percent_of_their_mean_size": 4.5}, "RPBE against r²SCAN": {"on_each_member's_sign": {"agree": 3, "disagree": 0}, "on_each_pair's_order": {"agree": 3, "disagree": 0}, "mean_difference": 0.313, "mean_absolute_difference_as_percent_of_the_mean_size": 17.0, "mean_absolute_difference_in_changes_between_members_as_percent_of_their_mean_size": 17.2}}}, {"quantity": "migration barrier in the easiest direction less the perfect crystal's, in eV", "methods_and_checks": ["r²SCAN forms and saddles in the DFT code, from a learned potential's search, with the other methods as single points on those structures, scaled to their own lattices. They're at 0 K, with one defect in a small periodic cell. Each migration barrier counts from the lowest state in its own cell, so an interface that binds the mover can have a higher one than the crystal and still carry more. A migration barrier leaves out the cost of forming the defect. Antisites weren't sought beside a guest, while one of the host's own defects stands for any small group that was found with that atom less or more. Guests weren't tried inside the liner or cap. This sort missed its lab check, of activation energies along wires' interfaces. Differences between liners or caps were off by 0.39 eV, or 128% of their measured size. Real liners and caps are often amorphous, and ours are crystals. "], "members": [{"member": "coincidence interface of Si-terminated CoSi2(111) with Si-terminated 3C-SiC(111)", "r²SCAN": 0.8, "PBEsol": 0.61, "RPBE": 0.62}, {"member": "coincidence interface of Si-terminated CoSi2(111) with Ta-terminated WC-type TaN(0001)", "note": "For B in place of Si, with one Si vacancy, at the interface: at its highest point in either direction the two sides have sheared by 0.4 Å, which one defect couldn't do to a wide interface, so that barrier may depend on the cell's width.", "r²SCAN": 1.24, "PBEsol": 1.0, "RPBE": 0.81}, {"member": "coincidence interface of Si-terminated CoSi2(111) with β-Si3N4(0001)", "note": "This cell is only 7.5 Å wide, so its energies depend on the coverage. ", "r²SCAN": 0.89, "PBEsol": 0.81, "RPBE": 0.72}], "agreement": {"margin": 0.05, "all methods": {"on_each_member's_sign": {"agree": 3, "disagree": 0}, "on_each_pair's_order": {"agree": 3, "disagree": 0}}, "PBEsol against r²SCAN": {"on_each_member's_sign": {"agree": 3, "disagree": 0}, "on_each_pair's_order": {"agree": 3, "disagree": 0}, "mean_difference": -0.17, "mean_absolute_difference_as_percent_of_the_mean_size": 17.4, "mean_absolute_difference_in_changes_between_members_as_percent_of_their_mean_size": 36.4}, "RPBE against r²SCAN": {"on_each_member's_sign": {"agree": 3, "disagree": 0}, "on_each_pair's_order": {"agree": 3, "disagree": 0}, "mean_difference": -0.26, "mean_absolute_difference_as_percent_of_the_mean_size": 26.6, "mean_absolute_difference_in_changes_between_members_as_percent_of_their_mean_size": 59.1}}}, {"quantity": "activation energy of that mover's dilute flux in the easiest direction less the perfect crystal's, in eV (with the segregation energy counted)", "methods_and_checks": [{"for": ["coincidence interface of Si-terminated CoSi2(111) with Si-terminated 3C-SiC(111)", "coincidence interface of Si-terminated CoSi2(111) with Ta-terminated WC-type TaN(0001)"], "about": "r²SCAN forms and saddles in the DFT code, from a learned potential's search, with the other methods as single points on those structures, scaled to their own lattices. They're at 0 K, with one defect in a small periodic cell. Each migration barrier counts from the lowest state in its own cell, so an interface that binds the mover can have a higher one than the crystal and still carry more. A migration barrier leaves out the cost of forming the defect. Antisites weren't sought beside a guest, while one of the host's own defects stands for any small group that was found with that atom less or more. Guests weren't tried inside the liner or cap. This sort missed its lab check, of activation energies along wires' interfaces. Differences between liners or caps were off by 0.39 eV, or 128% of their measured size. Real liners and caps are often amorphous, and ours are crystals. The perfect crystal's energy, from which a segregation energy counts, is corrected to a cell of 324 sites, by r²SCAN's change there, in every method. "}, {"for": ["coincidence interface of Si-terminated CoSi2(111) with β-Si3N4(0001)"], "about": "r²SCAN forms and saddles in the DFT code, from a learned potential's search, with the other methods as single points on those structures, scaled to their own lattices. They're at 0 K, with one defect in a small periodic cell. Each migration barrier counts from the lowest state in its own cell, so an interface that binds the mover can have a higher one than the crystal and still carry more. A migration barrier leaves out the cost of forming the defect. Antisites weren't sought beside a guest, while one of the host's own defects stands for any small group that was found with that atom less or more. Guests weren't tried inside the liner or cap. This sort missed its lab check, of activation energies along wires' interfaces. Differences between liners or caps were off by 0.39 eV, or 128% of their measured size. Real liners and caps are often amorphous, and ours are crystals. "}], "members": [{"member": "coincidence interface of Si-terminated CoSi2(111) with Si-terminated 3C-SiC(111)", "r²SCAN": -0.67, "PBEsol": -0.81, "RPBE": -0.63}, {"member": "coincidence interface of Si-terminated CoSi2(111) with Ta-terminated WC-type TaN(0001)", "note": "For B in place of Si, with one Si vacancy, at the interface: at its highest point in either direction the two sides have sheared by 0.4 Å, which one defect couldn't do to a wide interface, so that barrier may depend on the cell's width.", "r²SCAN": -1.46, "PBEsol": -1.7, "RPBE": -1.43}, {"member": "coincidence interface of Si-terminated CoSi2(111) with β-Si3N4(0001)", "note": "This cell is only 7.5 Å wide, so its energies depend on the coverage. ", "r²SCAN": -0.47, "PBEsol": -0.54, "RPBE": -0.38}], "agreement": {"margin": 0.05, "all methods": {"on_each_member's_sign": {"agree": 3, "disagree": 0}, "on_each_pair's_order": {"agree": 3, "disagree": 0}}, "PBEsol against r²SCAN": {"on_each_member's_sign": {"agree": 3, "disagree": 0}, "on_each_pair's_order": {"agree": 3, "disagree": 0}, "mean_difference": -0.15, "mean_absolute_difference_as_percent_of_the_mean_size": 17.3, "mean_absolute_difference_in_changes_between_members_as_percent_of_their_mean_size": 17.2}, "RPBE against r²SCAN": {"on_each_member's_sign": {"agree": 3, "disagree": 0}, "on_each_pair's_order": {"agree": 3, "disagree": 0}, "mean_difference": 0.0533, "mean_absolute_difference_as_percent_of_the_mean_size": 6.2, "mean_absolute_difference_in_changes_between_members_as_percent_of_their_mean_size": 6.1}}}]}